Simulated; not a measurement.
{"material": "amorphous Ge₂₂As₁₉Si₁₅Se₄₄", "family": "chalcogenide glasses", "design": {"Ge": 22, "As": 19, "Sb": 0, "Si": 15, "Ga": 0, "chalcogens": {"Se": 100}}, "nominal_atomic_percent": {"Ge": 22, "As": 19, "Si": 15, "Se": 44.0}, "method": "One small cell of this glass, which a learned potential quenched from the melt. r²SCAN-D3 in the DFT code relaxed the atoms without spin, in a cell whose volume the potential had set, and HSE06 was run on the result. A gap lies between a cell's highest filled and lowest empty levels at Γ. The gap without tail states leaves about four orbitals per hundred atoms out of each band. The formation energy is from the elements' crystals, with no correction. The quench is many orders of magnitude faster than any real melt's, and the glass has no hydrogen or pores, so a deposited film may be denser or lighter. This composition may crystallise or unmix when it is really melted. In tests r²SCAN-D3 lowered the potential's resting cells by 20 to 75 meV/atom, so the potential's structures are approximate.", "check_against_measurements": "None of these values has been checked against measurements.", "atoms_in_the_cell": {"As": 14, "Ge": 17, "Se": 34, "Si": 12}, "shows_crystalline_order": false, "formation_energy_ev_per_atom": -0.166, "r2scan_gap_ev": 1.143, "r2scan_gap_without_tail_states_ev": 1.691, "hse06_gap_ev": 1.524, "hse06_gap_without_tail_states_ev": 2.106, "relaxation": {"converged": true, "steps": 11, "energy_change_ev": -1.822, "largest_force_left_ev_per_angstrom": 0.049}, "structure_from_the_learned_potential": {"cubic_cell_side_angstrom": 12.939, "positions_angstrom": {"As": [[7.061, 8.926, 12.276], [8.166, 2.545, 0.467], [6.39, 12.426, 0.844], [3.594, 10.602, 1.64], [3.297, 3.144, 8.986], [5.386, 5.302, 12.281], [8.839, 12.555, 11.3], [1.85, 6.937, 0.884], [7.613, 6.468, 12.073], [6.412, 12.088, 11.301], [7.127, 6.552, 9.613], [4.288, 6.787, 1.029], [5.795, 1.9, 0.595], [8.786, 0.143, 0.775]], "Ge": [[0.014, 1.226, 10.609], [9.989, 5.269, 2.972], [2.681, 11.746, 12.36], [11.696, 1.824, 3.585], [8.331, 3.222, 2.892], [0.926, 4.196, 10.907], [12.174, 4.137, 9.046], [11.576, 1.382, 7.254], [9.55, 10.129, 11.538], [4.672, 9.012, 0.11], [1.326, 8.203, 11.76], [2.144, 1.848, 7.073], [2.033, 8.858, 2.447], [5.499, 9.904, 3.853], [12.201, 9.637, 11.244], [5.296, 10.035, 8.208], [12.908, 9.361, 3.812]], "Se": [[8.971, 9.628, 9.225], [12.599, 9.657, 8.833], [11.619, 11.126, 2.676], [8.05, 11.797, 3.868], [6.204, 4.453, 3.076], [0.587, 0.195, 8.375], [12.163, 5.008, 12.532], [11.918, 1.611, 1.113], [4.042, 12.063, 7.413], [10.238, 10.385, 6.167], [2.313, 3.297, 1.305], [9.484, 6.624, 4.91], [3.426, 1.352, 10.613], [0.063, 3.469, 6.86], [0.195, 11.753, 12.1], [3.46, 8.47, 7.928], [6.956, 2.736, 9.898], [0.629, 7.089, 6.257], [4.791, 6.216, 10.143], [10.253, 7.257, 1.534], [1.128, 1.025, 4.108], [3.063, 4.234, 5.014], [10.716, 2.243, 9.498], [12.594, 4.395, 3.365], [3.281, 9.574, 11.076], [3.566, 7.962, 4.221], [7.748, 12.798, 7.54], [10.953, 6.183, 8.643], [6.677, 9.273, 6.258], [6.907, 8.234, 2.648], [5.436, 1.161, 4.709], [1.495, 6.568, 9.908], [1.312, 10.659, 5.418], [6.255, 4.287, 6.738]], "Si": [[5.469, 2.663, 8.159], [9.108, 8.186, 3.277], [12.851, 7.434, 8.426], [5.645, 0.64, 6.949], [8.062, 11.099, 6.052], [2.285, 8.699, 6.022], [6.908, 8.918, 9.887], [5.24, 3.435, 4.863], [0.019, 3.612, 1.182], [9.886, 10.347, 3.894], [1.801, 3.085, 3.512], [5.642, 1.417, 11.204]]}}, "structure_relaxed_by_dft": {"cubic_cell_side_angstrom": 12.939, "positions_angstrom": {"As": [[6.825, 9.188, 12.283], [8.262, 2.513, 0.579], [6.294, 12.454, 0.637], [3.568, 10.664, 1.764], [3.249, 3.114, 8.86], [5.269, 5.444, 12.168], [9.054, 12.527, 11.388], [1.76, 6.943, 0.983], [7.42, 6.72, 11.981], [6.607, 12.2, 11.09], [6.948, 6.746, 9.498], [4.185, 6.803, 0.995], [5.802, 2.001, 0.515], [8.734, 0.101, 0.842]], "Ge": [[0.279, 1.221, 10.677], [9.389, 5.343, 3.142], [2.884, 11.876, 12.471], [11.893, 0.783, 3.421], [8.398, 2.911, 3.081], [1.098, 4.258, 10.968], [12.306, 4.057, 9.092], [11.57, 1.145, 7.458], [9.536, 10.06, 11.905], [4.531, 9.059, 0.181], [1.197, 8.31, 11.922], [2.01, 1.706, 7.061], [1.95, 8.94, 2.51], [5.458, 10.145, 3.987], [12.21, 9.838, 11.267], [5.39, 10.093, 8.091], [12.788, 9.205, 3.939]], "Se": [[9.029, 9.528, 9.481], [12.65, 9.64, 8.839], [11.673, 11.136, 2.581], [8.167, 12.001, 3.92], [6.406, 4.488, 2.974], [0.698, 0.063, 8.52], [12.054, 4.752, 12.408], [11.586, 1.502, 1.026], [4.218, 12.048, 7.293], [10.381, 10.496, 6.175], [2.171, 3.014, 0.962], [9.24, 6.771, 5.033], [3.583, 1.283, 10.415], [12.924, 3.287, 6.832], [0.363, 11.892, 12.135], [3.583, 8.528, 7.939], [6.934, 2.953, 9.774], [0.807, 6.947, 6.479], [4.627, 6.249, 9.993], [9.936, 7.138, 1.617], [1.466, 0.665, 3.711], [3.078, 4.106, 4.627], [10.861, 2.204, 9.712], [12.73, 4.092, 3.307], [3.132, 9.667, 11.215], [3.53, 8.02, 4.238], [7.861, 12.924, 7.601], [10.97, 6.076, 8.749], [6.883, 9.374, 6.287], [6.835, 8.561, 2.672], [5.517, 1.191, 4.633], [1.441, 6.679, 10.113], [1.172, 10.586, 5.568], [6.138, 4.417, 6.595]], "Si": [[5.429, 2.779, 8.038], [9.021, 8.342, 3.351], [12.8, 7.413, 8.538], [5.778, 0.73, 6.893], [8.237, 11.252, 6.105], [2.289, 8.708, 6.086], [6.834, 9.099, 9.894], [5.308, 3.485, 4.684], [12.813, 3.391, 1.098], [9.926, 10.481, 3.908], [1.766, 2.84, 3.216], [5.794, 1.508, 11.138]]}}, "run_times": ["a learned potential's quench at 0.5 K/ps in LAMMPS, 4 melts to a run, 4 runs (400 atoms): 6,859 to 6,954 s each on 4 vCPUs (AMD EPYC).", "a learned potential's quench of 6 small cells in LAMMPS (82 atoms): 356 s on 4 vCPUs (AMD EPYC).", "r²SCAN-D3 relaxation, 6 runs (77 to 82 atoms): 89 to 296 s each on 16 vCPUs (AMD EPYC, Intel Xeon).", "r²SCAN-D3 single point, 6 runs (77 to 82 atoms): 9 to 18 s each on 16 vCPUs (AMD EPYC, Intel Xeon).", "HSE06 single point, 6 runs (77 to 82 atoms): 23 to 42 s each on 16 vCPUs (AMD EPYC, Intel Xeon)."]}